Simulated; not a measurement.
{"formula": "YIr2Al10", "space_group": "Cmcm", "property": "plasma frequency and Fermi velocity", "method": {"name": "r²SCAN", "program": "The DFT code and BoltzTraP2 26.3.1", "known_error": "In our tests on 28 metals, its plasma frequencies missed the measured ones by 13% in the median and were mostly too high, most of all in the magnets Fe and FeSn, at 1.7 and 2.6 times the measured."}, "notes": ["BoltzTraP2 interpolated the bands from 1547 irreducible k-points. The sums over the Fermi surface are at 300 K, without spin–orbit coupling. The plasma frequency is Drude's, unscreened. All electrons are taken to have one mean free path λ, which isn't calculated. Correlations that make electrons heavier are left out."], "values": {"plasma_frequency_eV": 2.7, "rms_fermi_velocity_1e5_m_per_s": 3.84, "resistivity_times_mean_free_path_1e-16_ohm_m2": 28.3, "lowest_plasma_frequency_eV": 2.37, "highest_plasma_frequency_eV": 2.93, "resistivity_times_mean_free_path_along_best_axis_1e-16_ohm_m2": 23.1, "resistivity_times_mean_free_path_along_worst_axis_1e-16_ohm_m2": 37.1}, "structure": {"cell": {"a": 9.001, "b": 10.205, "c": 9.082}, "sites": [["Y", "4c", 0, 0.1278, 0.25], ["Ir", "8d", 0.25, 0.25, 0], ["Al", "8e", 0.219, 0, 0], ["Al", "8f", 0, 0.1562, 0.6034], ["Al", "8f", 0, 0.3799, 0.0548], ["Al", "8g", 0.1467, 0.6278, 0.25], ["Al", "8g", 0.2276, 0.3688, 0.25]], "relaxed_in": "r²SCAN", "starting_structure": "a guess, made by putting other elements into another crystal's structure, and relaxing or resizing it with learned potentials"}, "ground_state": {"method": "r²SCAN", "program": "dft", "energy_above_hull_meV_per_atom": 4, "magnetic_order": "none"}, "notes_on_the_results": {"notes": ["The plasma frequency is 2.93 eV along c, 2.78 along a and 2.37 along b, with a root mean square of 2.70. On their own k-mesh, these sums have 0.30 states per eV and atom at the Fermi level.", "The resistivity times λ is 23.1 × 10⁻¹⁶ Ω m² along c, 28.0 along a and 37.1 along b, with a harmonic mean of 28.3."]}, "run_times": {"this_property": ["r²SCAN single point with band energies, 10 runs (26 atoms, 108 k-points): from 12 s (bands at 42 k-points) to 51 s (bands at 774 k-points) on 16 vCPUs (AMD EPYC), summing to 5.6 min.", "BoltzTraP2, band interpolation and Boltzmann transport, 5 runs (26 atoms, 7 bands): from 2 s (42 irreducible k-points) to 15 s (1,547 irreducible k-points) on 4 vCPUs (AMD EPYC), summing to 28 s.", "Together these used 91 vCPU-minutes."]}}